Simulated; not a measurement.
{"series": "Local modes of N on a site of O paired with another defect, in wurtzite ZnO", "what_changes": "the partner, with the pair's charge", "about": "These values are gathered from the members' own records, and the series may have further members that aren't given here. A pair of members is compared in the methods that have both. The methods disagree on it if two put it in opposite orders, each by more than any stated margin, and it's otherwise too close to tell if one is within that margin. Signs are counted likewise. A percentage is null where the mean size is within the margin. Agreement between methods doesn't show that they're right.", "quantities": [{"quantity": "the harmonic wavenumber of the highest local vibrational mode of the defect's light atoms and their neighbours, in cm⁻¹", "methods_and_checks": ["Plane-wave PAW DFT in VASP, by finite displacements, in cells of 64 to 224 sites. Each method relaxes the defect itself, on one fixed lattice. A mode counts as local only outside the host's phonon bands, so a defect with none may still vibrate faster than one whose mode lies in a gap between them. Another method's value is for the mode that is highest in r²SCAN, though it may not be that method's own highest. It's r²SCAN's value times their ratio, which may be from a smaller cell or fewer k-points. A small v is a vacancy. For modes of heavier atoms, r²SCAN passed a check against 45 measured lines in semiconductors, with none in an oxide. It found no mode for one. Its harmonic values of the rest were 2.0% off on average and 9% at worst, and its changes between defects in one host were 8% off, with the right sign in 269 of the 270 that were over 3%. HSE06 was about 2% off, and PBEsol and RPBE 3 to 4% too low."], "members": [{"member": "N_O–v_O(+1)", "note": "In r²SCAN it lies 21% above the host's phonon bands. The light atom with the largest share is N (88%), which is nearest to Zn at 1.87 Å and Zn at 1.90 Å.", "r²SCAN": 705.0, "HSE06": 717.0, "PBEsol": 688.0, "RPBE": 698.0}, {"member": "N_O–v_O(+2)", "note": "In r²SCAN it lies 14% above the host's phonon bands. The light atom with the largest share is N (88%), which is nearest to Zn at 1.87 Å and Zn at 1.93 Å.", "r²SCAN": 665.0, "HSE06": 662.0, "PBEsol": 660.0, "RPBE": 670.0}, {"member": "N_O–v_O(-1)", "note": "In r²SCAN it lies 9% above the host's phonon bands. The light atom with the largest share is N (83%), which is nearest to Zn at 1.91 Å and Zn at 1.92 Å.", "r²SCAN": 637.0, "HSE06": 653.0, "PBEsol": 620.0, "RPBE": 629.0}, {"member": "N_O–v_Zn(+1)", "note": "In r²SCAN it lies 153% above the host's phonon bands. The light atom with the largest share is N (52%), which is nearest to O at 1.24 Å and Zn at 2.13 Å. Its name may not fit its structure.", "r²SCAN": 1477.0, "HSE06": 1605.0, "PBEsol": 1436.0, "RPBE": 1402.0}, {"member": "N_O–v_Zn(-2)", "note": "In r²SCAN it lies 13% above the host's phonon bands. The light atom with the largest share is N (86%), which is nearest to Zn at 1.90 Å and Zn at 1.90 Å.", "r²SCAN": 661.0, "HSE06": 664.0, "PBEsol": 652.0, "RPBE": 655.0}, {"member": "Li_Zn–N_O(-1)", "note": "In r²SCAN it lies 7% above the host's phonon bands. The light atom with the largest share is N (82%), which is nearest to Zn at 1.92 Å and Zn at 1.92 Å.", "r²SCAN": 625.0, "HSE06": 630.0, "PBEsol": 617.0, "RPBE": 621.0}, {"member": "N_O–Li_i(0)", "note": "In r²SCAN it lies 14% above the host's phonon bands. The light atom with the largest share is N (61%), which is nearest to Zn at 1.94 Å and Li at 1.94 Å.", "r²SCAN": 667.0, "HSE06": 686.0, "PBEsol": 654.0, "RPBE": 660.0}, {"member": "N_O–N_O(+2)", "note": "In r²SCAN it lies 285% above the host's phonon bands. The light atom with the largest share is N (50%), which is nearest to N at 1.11 Å and Zn at 2.27 Å. Its form may be metastable in r²SCAN. Its structure changed much as it was relaxed.", "r²SCAN": 2245.0, "HSE06": 2422.0, "PBEsol": 2155.0, "RPBE": 2167.0}, {"member": "N_O–N_O(-1)", "note": "In r²SCAN it lies 5% above the host's phonon bands, but so near them that the longest longitudinal optical waves, which the cell lacks, may reach it. The light atom with the largest share is N (53%), which is nearest to Zn at 1.92 Å and Zn at 1.92 Å.", "r²SCAN": 613.0, "HSE06": 622.0, "PBEsol": 600.0, "RPBE": 613.0}, {"member": "F_O–N_O(+1)", "note": "In r²SCAN it lies 9% above the host's phonon bands. The light atom with the largest share is N (87%), which is nearest to Zn at 1.90 Å and Zn at 1.92 Å.", "r²SCAN": 635.0, "HSE06": 631.0, "PBEsol": 631.0, "RPBE": 642.0}, {"member": "F_O–N_O(0)", "note": "In r²SCAN it lies 18% above the host's phonon bands. The light atom with the largest share is N (87%), which is nearest to Zn at 1.87 Å and Zn at 1.91 Å.", "r²SCAN": 690.0, "HSE06": 704.0, "PBEsol": 673.0, "RPBE": 683.0}, {"member": "N_O–Na_Zn(+2)", "note": "In r²SCAN it lies 147% above the host's phonon bands. The light atom with the largest share is N (54%), which is nearest to O at 1.26 Å and Zn at 2.04 Å.", "r²SCAN": 1440.0, "HSE06": 1564.0, "PBEsol": 1419.0, "RPBE": 1401.0}, {"member": "N_O–Na_Zn(+4)", "note": "In r²SCAN it lies 133% above the host's phonon bands. The light atom with the largest share is N (56%), which is nearest to O at 1.25 Å and O at 1.27 Å.", "r²SCAN": 1360.0, "HSE06": 1474.0, "PBEsol": 1332.0, "RPBE": 1311.0}, {"member": "N_O–Na_Zn(-1)", "note": "In r²SCAN it lies 7% above the host's phonon bands. The light atom with the largest share is N (83%), which is nearest to Zn at 1.92 Å and Zn at 1.92 Å.", "r²SCAN": 624.0, "HSE06": 627.0, "PBEsol": 617.0, "RPBE": 629.0}, {"member": "Al_Zn–N_O(0)", "note": "In r²SCAN it lies 37% above the host's phonon bands. The light atom with the largest share is N (72%), which is nearest to Al at 1.81 Å and Zn at 1.94 Å.", "r²SCAN": 802.0, "HSE06": 813.0, "PBEsol": 776.0, "RPBE": 806.0}, {"member": "N_O–Si_Zn(+1)", "note": "In r²SCAN it lies 58% above the host's phonon bands. The light atom with the largest share is N (68%), which is nearest to Si at 1.69 Å and Zn at 1.98 Å.", "r²SCAN": 925.0, "HSE06": 942.0, "PBEsol": 899.0, "RPBE": 929.0}, {"member": "N_O–S_O(+2)", "note": "In r²SCAN it lies 24% above the host's phonon bands. The light atom with the largest share is N (71%), which is nearest to S at 1.70 Å and Zn at 2.02 Å.", "r²SCAN": 723.0, "HSE06": 816.0, "PBEsol": 711.0}, {"member": "N_O–S_O(-1)", "note": "In r²SCAN it lies 14% above the host's phonon bands. The light atom with the largest share is N (86%), which is nearest to Zn at 1.90 Å and Zn at 1.90 Å.", "r²SCAN": 668.0, "HSE06": 679.0, "PBEsol": 651.0, "RPBE": 664.0}, {"member": "Cu_Zn–N_O(-1)", "note": "In r²SCAN it lies 6% above the host's phonon bands, but so near them that the longest longitudinal optical waves, which the cell lacks, may reach it. The light atom with the largest share is N (80%), which is nearest to Cu at 1.88 Å and Zn at 1.92 Å.", "r²SCAN": 617.0, "HSE06": 631.0, "PBEsol": 597.0, "RPBE": 612.0}, {"member": "Cu_Zn–N_O(0)", "note": "In r²SCAN it lies 4% above the host's phonon bands, but so near them that the longest longitudinal optical waves, which the cell lacks, may reach it. The light atom with the largest share is N (82%), which is nearest to Cu at 1.84 Å and Zn at 1.95 Å.", "r²SCAN": 607.0, "HSE06": 658.0, "PBEsol": 599.0, "RPBE": 607.0}, {"member": "N_O–Zn_i(+1)", "note": "In r²SCAN it lies 13% above the host's phonon bands. The light atom with the largest share is N (82%), which is nearest to Zn at 1.93 Å and Zn at 1.96 Å.", "r²SCAN": 658.0, "HSE06": 672.0, "PBEsol": 633.0, "RPBE": 653.0}, {"member": "Ga_Zn–N_O(0)", "note": "In r²SCAN it lies 25% above the host's phonon bands. The light atom with the largest share is N (88%), which is nearest to Ga at 1.85 Å and Zn at 1.94 Å.", "r²SCAN": 732.0, "HSE06": 748.0, "PBEsol": 709.0, "RPBE": 724.0}, {"member": "Ag_Zn–N_O(+2)", "note": "In r²SCAN it lies 128% above the host's phonon bands. The light atom with the largest share is N (54%), which is nearest to O at 1.27 Å and Zn at 2.03 Å.", "r²SCAN": 1333.0, "HSE06": 1461.0, "PBEsol": 1316.0, "RPBE": 1339.0}, {"member": "Ag_Zn–N_O(-1)", "note": "In r²SCAN it lies 8% above the host's phonon bands. The light atom with the largest share is N (84%), which is nearest to Zn at 1.91 Å and Zn at 1.91 Å.", "r²SCAN": 629.0, "HSE06": 633.0, "PBEsol": 613.0, "RPBE": 626.0}, {"member": "Ag_Zn–N_O(0)", "note": "In r²SCAN no such mode was found."}, {"member": "In_Zn–N_O(0)", "note": "In r²SCAN it lies 11% above the host's phonon bands. The light atom with the largest share is N (87%), which is nearest to Zn at 1.93 Å and Zn at 1.93 Å.", "r²SCAN": 646.0, "HSE06": 666.0, "PBEsol": 626.0, "RPBE": 638.0}, {"member": "N_O–Sn_Zn(+1)", "note": "In r²SCAN it lies 23% above the host's phonon bands. The light atom with the largest share is N (90%), which is nearest to Zn at 1.96 Å and Zn at 1.96 Å.", "r²SCAN": 719.0, "HSE06": 744.0, "PBEsol": 693.0, "RPBE": 705.0}], "agreement": {"margin": 10.0, "all methods": {"on_each_member's_sign": {"agree": 26, "disagree": 0}, "on_each_pair's_order": {"agree": 271, "disagree": 6, "too_close_to_tell": 48}}, "HSE06 against r²SCAN": {"on_each_member's_sign": {"agree": 26, "disagree": 0}, "on_each_pair's_order": {"agree": 280, "disagree": 4, "too_close_to_tell": 41}, "mean_difference": 39.3, "mean_absolute_difference_as_percent_of_the_mean_size": 4.7, "mean_absolute_difference_in_changes_between_members_as_percent_of_their_mean_size": 14.6}, "PBEsol against r²SCAN": {"on_each_member's_sign": {"agree": 26, "disagree": 0}, "on_each_pair's_order": {"agree": 292, "disagree": 0, "too_close_to_tell": 33}, "mean_difference": -20.2, "mean_absolute_difference_as_percent_of_the_mean_size": 2.4, "mean_absolute_difference_in_changes_between_members_as_percent_of_their_mean_size": 4.2}, "RPBE against r²SCAN": {"on_each_member's_sign": {"agree": 25, "disagree": 0}, "on_each_pair's_order": {"agree": 269, "disagree": 1, "too_close_to_tell": 30}, "mean_difference": -11.8, "mean_absolute_difference_as_percent_of_the_mean_size": 1.7, "mean_absolute_difference_in_changes_between_members_as_percent_of_their_mean_size": 5.9}}}]}